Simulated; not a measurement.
{"material": "P6₃/mmc MgMoN₂(0001) on Pna2₁ LiB₃O₅(100)", "family": "junctions of semiconductors and insulators", "design": {"substrate": "LiB3O5", "film": "MgMoN2", "fit": 1}, "method": "One abrupt interface between two stoichiometric slabs in vacuum, at 0 K, with the film strained to the substrate. Indices are on the axes of each space group's standard setting. Each crystal was relaxed beforehand in r²SCAN+rVV10 in VASP. The learned potential PET-MAD ranked its faces and endings, and with D3 chose the arrangement, and but for magnetic metals and some other magnets set the film's thinning and inner displacements and each slab's far face, which DFT holds as they are. r²SCAN+rVV10 in our DFT code (PAW, 480 eV, dipole correction) relaxed up to 6 Å on each side of the interface, and the same atoms of each slab alone, for up to three pairs of endings. The values are those of the pair with the highest work of separation less the cost of its two cuts, which is the potential's less what the bare slabs gain in DFT. Band edges are those of the unstrained bulk crystals in HSE06, plus any spin–orbit shift from r²SCAN in VASP, lined up by the atoms' potentials in each slab's middle, and followed to the interface along any field there.", "check_against_measurements": {"summary": "The valence offsets were compared with published measurements on 103 pairs, whatever face was measured, and the conduction offsets on 40, many of them derived from measured gaps. They were 0.91 and 0.93 eV off (root mean square). Half of the valence offsets were within 0.38 eV, but 19 missed by over 1 eV, and the worst by 3.9 eV. Sorted afterwards, those with a face that is said to be made neutral by a partly filled plane, or with a warning of a field, did no better than predicting no change, and those with a gap of over 6 eV were about 1.2 eV off. The work and the dipole are unchecked. About a fifth of the library was added after this comparison: most of its magnets, ordered alloys and semimetals, every crystal of over 24 atoms, and those with Pr, Nd or a noble gas.", "properties": {"valence offset": {"bar": "missed, with a mean error in a change of 0.92 eV, against a bar of 0.35 and 1.76 for predicting no change", "least_change_taken_as_resolved": "0.95 eV"}, "conduction offset": {"bar": "missed, with a mean error in a change of 0.70 eV, against a bar of 0.35 and 1.42 for predicting no change", "least_change_taken_as_resolved": "0.95 eV"}}}, "warnings": ["Only those faces of LiB₃O₅ that have small cells were tried, so it may have one of lower energy.", "Nothing tests how far the two crystals would react in time, or whether this interface could be grown. Other faces, endings or oxygen contents can give very different values."], "caution": "Some of these results are doubtful; see the notes after them.", "substrate": {"formula": "LiB3O5", "space_group": "Pna2_1", "lattice_lengths_A": [8.302, 7.328, 5.168], "face": "(100)", "cells_in_the_ending": 1, "outer_planes_before_relaxing": "O, B at 0.4 Å, BO at 0.7 Å, LiO₂ at 1.2 Å (the cut goes through a plane of O₂, and leaves it partly filled, with O)", "on_the_relaxed_bare_face": "each element's outermost atom lies at a depth of 0.0 Å for O, 0.5 Å for B and 1.2 Å for Li", "hse06_gap_eV": 8.42, "r2scan_rvv10_gap_without_spin_orbit_coupling_eV": 7.15, "spin_orbit_coupling_included": false, "bare_ionisation_energy_eV": 8.87, "bare_electron_affinity_eV": 0.45}, "film": {"formula": "MgMoN2", "space_group": "P6_3/mmc", "lattice_lengths_A": [2.906, 2.906, 10.504], "face": "(0001)", "cells_in_the_ending": 2, "outer_planes_before_relaxing": "Mg, N₂ at 1.3 Å, Mo₂ at 2.6 Å", "on_the_relaxed_bare_face": "each element's outermost atom lies at a depth of 0.0 Å for Mg, 1.2 Å for N and 2.4 Å for Mo", "note": "The lattice lengths are the unstrained crystal's, and the bare levels the strained film's.", "hse06_gap_eV": 1.28, "r2scan_rvv10_gap_without_spin_orbit_coupling_eV": 0.87, "spin_orbit_coupling_included": true, "bare_ionisation_energy_eV": 3.1, "bare_electron_affinity_eV": 1.82}, "fit": "10 cells of MgMoN₂(0001) on 2 of LiB₃O₅(100), with [1-100] along [001], in 75.7 Å² and 380 atoms; the film is strained by +2.7% and +0.9% in the plane and −0.5% along its normal", "values": {"valence_offset_eV": 6.03, "conduction_offset_eV": -1.11, "work_of_separation_J_per_m2": 1.9, "shortest_distance_across_A": 1.4, "interface_dipole_eV": 0.25, "alignment": "straddling (type I), with the lower conduction edge in MgMoN₂ and the higher valence edge in MgMoN₂"}, "standard_errors": {}, "definitions": {"valence_offset_eV": "The film's valence edge less the substrate's.", "conduction_offset_eV": "The film's conduction edge less the substrate's.", "work_of_separation_J_per_m2": "The energy to part the interface into two relaxed slabs, with the film still strained.", "shortest_distance_across_A": "The shortest distance between an atom of the substrate and one of the film.", "interface_dipole_eV": "How far joining raises the film's levels against the substrate's, from where a common vacuum level puts them."}, "search": ["the learned potential PET-MAD, with D3's dispersion, relaxed 32 placings of 2 pairs of endings, and has a work of separation of 1.98 J/m² for this one", "LiB₃O₅ ends, before relaxing and in one cell of its face, in O, B at 0.4 Å, BO at 0.7 Å, LiO₂ at 1.2 Å (the cut goes through a plane of O₂, and leaves it partly filled, with O)", "MgMoN₂(0001) is made neutral by a partly filled outer plane, and ends, before relaxing and in 2 cells of its face, in Mg, N₂ at 1.3 Å, Mo₂ at 2.6 Å"], "other_endings": ["in the same DFT with LiB₃O₅ ending in LiO, B at 1.1 Å, O₂ at 1.6 Å, BO at 2.3 Å (the cut goes through a plane of LiO₂, and leaves it partly filled, with LiO), which ranks 0.61 J/m² behind: valence offset +6.36 eV, conduction offset −0.78 eV, dipole +0.34 eV and work of separation 1.35 J/m², with a bare ionisation energy of 9.12 eV for LiB₃O₅ and N–Li nearest across (its joined cell's furthest atom, of Li, moved 3.45 Å; less sure, for next to no gap in the joined cell, states deep in a bare slab's gap, a rearranged joined cell, a rearranged bare slab and the start of a reaction or of mixing)"], "bonding": "shortest distance across 1.40 Å (N–B, the film's atom first); contacts within 1.17 times their covalent radii and 0.7 Å of both atoms' shortest: N–B 4.0 per nm² at 1.40–1.54 Å, Mg–O 14.5 per nm² at 1.93–2.37 Å, Mg–B 2.6 per nm² at 2.52–2.59 Å", "structure": {"cell_A": [[5.168, 0.0, 0.0], [0.0, 14.656, 0.0], [0.0, 0.0, 60.48]], "symbols": "O B B O O O Li O B B O Li O O O B B O O B B O O O Li O B B O Li O O O B B O O B B O O O Li O B B O Li O O O B B O O B B O O O Li O B B O Li O O O B B O O B B O O O Li O B B O Li O O O B B O O B B O O O Li O B B O Li O O O B B O O B B O O O Li O B B O Li O O O B B O O B B O O O Li O B B O Li O O O B B O O B B O O O Li O B B O Li O O O B B O O B B O O O Li O B B O Li O O O B B O Mg N N Mo Mo N N Mg Mg N N Mo Mo N N Mg Mg N N Mo Mo N N Mg Mg N N Mo Mo N N Mg Mg N N Mo Mo N N Mg Mg N N Mo Mo N N Mg Mg N N Mo Mo N N Mg Mg N N Mo Mo N N Mg Mg N N Mo Mo N N Mg Mg N N Mo Mo N N Mg Mg N N Mo Mo N N Mg Mg N N Mo Mo N N Mg Mg N N Mo Mo N N Mg Mg N N Mo Mo N N Mg Mg N N Mo Mo N N Mg Mg N N Mo Mo N N Mg Mg N N Mo Mo N N Mg Mg N N Mo Mo N N Mg Mg N N Mo Mo N N Mg Mg N N Mo Mo N N Mg Mg N N Mo Mo N N Mg Mg N N Mo Mo N N Mg Mg N N Mo Mo N N Mg Mg N N Mo Mo N N Mg Mg N N Mo Mo N N Mg", "substrate_atoms": 180, "positions_from_the_learned_potential_A": [[3.68, 0.76, 6.83], [2.97, 7.09, 7.4], [3.41, 2.06, 7.3], [4.26, 3.02, 7.52], [3.58, 5.86, 7.66], [1.71, 14.61, 7.92], [2.76, 4.11, 8.06], [2.06, 2.29, 7.73], [1.46, 1.24, 8.37], [4.42, 6.06, 8.75], [0.21, 5.12, 9.06], [5.06, 3.16, 9.19], [4.26, 7.16, 9.5], [0.8, 1.46, 9.52], [2.26, 4.6, 9.96], [1.23, 5.5, 9.93], [0.18, 0.37, 10.31], [1.19, 6.66, 10.64], [3.78, 2.99, 10.81], [2.86, 4.08, 11.19], [3.79, 1.84, 11.52], [4.81, 0.92, 11.54], [3.61, 5.17, 11.84], [1.8, 3.64, 12.1], [2.58, 6.84, 12.12], [2.73, 1.47, 12.33], [1.83, 2.45, 12.74], [4.41, 4.88, 12.9], [0.14, 5.86, 13.31], [5.16, 0.49, 13.53], [4.39, 3.69, 13.55], [1.03, 2.15, 13.81], [2.23, 6.41, 14.11], [1.22, 5.49, 14.12], [0.27, 3.25, 14.46], [1.22, 4.33, 14.82], [3.81, 0.67, 14.97], [2.86, 6.91, 15.33], [3.8, 1.83, 15.68], [4.82, 2.75, 15.68], [3.61, 5.82, 15.99], [1.8, 0.03, 16.25], [2.58, 4.15, 16.27], [2.73, 2.2, 16.49], [1.83, 1.21, 16.89], [4.41, 6.12, 17.05], [0.14, 5.13, 17.46], [5.16, 3.17, 17.68], [4.39, 7.3, 17.7], [1.03, 1.51, 17.96], [2.23, 4.58, 18.26], [1.22, 5.5, 18.27], [0.27, 0.42, 18.61], [1.22, 6.66, 18.97], [3.81, 2.99, 19.13], [2.86, 4.08, 19.48], [3.8, 1.83, 19.83], [4.82, 0.92, 19.84], [3.61, 5.17, 20.14], [1.8, 3.64, 20.4], [2.58, 6.84, 20.42], [2.73, 1.47, 20.64], [1.83, 2.45, 21.05], [4.41, 4.88, 21.2], [0.14, 5.86, 21.61], [5.16, 0.49, 21.83], [4.39, 3.69, 21.85], [1.03, 2.16, 22.15], [2.32, 6.25, 22.4], [1.2, 5.45, 22.39], [0.26, 3.22, 22.76], [1.18, 4.32, 23.15], [3.68, 0.77, 23.41], [2.84, 6.87, 23.59], [3.78, 1.83, 24.22], [4.71, 2.83, 24.04], [3.49, 5.82, 24.46], [1.55, 0.25, 24.53], [3.12, 4.18, 23.54], [2.91, 2.05, 25.3], [1.85, 1.13, 25.5], [4.03, 6.09, 25.66], [4.36, 5.12, 26.58], [0.08, 3.5, 25.84], [4.25, 7.42, 26.07], [1.22, 1.2, 26.73], [1.37, 4.25, 26.96], [0.54, 5.24, 27.53], [0.48, 14.55, 27.38], [1.14, 6.57, 27.0], [3.68, 8.09, 6.83], [2.97, 14.42, 7.4], [3.41, 9.39, 7.3], [4.26, 10.34, 7.52], [3.58, 13.19, 7.66], [1.71, 7.28, 7.92], [2.76, 11.44, 8.06], [2.06, 9.62, 7.73], [1.46, 8.57, 8.37], [4.42, 13.38, 8.75], [0.21, 12.45, 9.06], [5.06, 10.49, 9.19], [4.26, 14.49, 9.5], [0.8, 8.79, 9.52], [2.26, 11.93, 9.96], [1.23, 12.83, 9.93], [0.18, 7.7, 10.31], [1.19, 13.98, 10.64], [3.78, 10.32, 10.81], [2.86, 11.41, 11.19], [3.79, 9.17, 11.52], [4.81, 8.25, 11.54], [3.61, 12.5, 11.84], [1.8, 10.96, 12.1], [2.58, 14.17, 12.12], [2.73, 8.8, 12.33], [1.83, 9.78, 12.74], [4.41, 12.2, 12.9], [0.14, 13.19, 13.31], [5.16, 7.82, 13.53], [4.39, 11.02, 13.55], [1.03, 9.48, 13.81], [2.23, 13.74, 14.11], [1.22, 12.82, 14.12], [0.27, 10.58, 14.46], [1.22, 11.66, 14.82], [3.81, 8.0, 14.97], [2.86, 14.24, 15.33], [3.8, 9.16, 15.68], [4.82, 10.08, 15.68], [3.61, 13.15, 15.99], [1.8, 7.36, 16.25], [2.58, 11.48, 16.27], [2.73, 9.52, 16.49], [1.83, 8.54, 16.89], [4.41, 13.44, 17.05], [0.14, 12.46, 17.46], [5.16, 10.5, 17.68], [4.39, 14.63, 17.7], [1.03, 8.84, 17.96], [2.23, 11.91, 18.26], [1.22, 12.83, 18.27], [0.27, 7.74, 18.61], [1.22, 13.98, 18.97], [3.81, 10.32, 19.13], [2.86, 11.41, 19.48], [3.8, 9.16, 19.83], [4.82, 8.24, 19.84], [3.61, 12.5, 20.14], [1.8, 10.96, 20.4], [2.58, 14.17, 20.42], [2.73, 8.8, 20.64], [1.83, 9.78, 21.05], [4.41, 12.2, 21.2], [0.14, 13.19, 21.61], [5.16, 7.82, 21.83], [4.39, 11.02, 21.85], [1.04, 9.48, 22.12], [2.17, 13.79, 22.53], [1.19, 12.85, 22.44], [0.29, 10.57, 22.72], [1.2, 11.67, 23.14], [3.83, 7.91, 23.26], [2.68, 14.38, 23.74], [3.83, 9.09, 23.91], [4.85, 10.0, 23.95], [3.36, 13.35, 24.57], [1.71, 7.39, 24.36], [2.7, 11.46, 24.4], [2.77, 9.47, 24.71], [1.84, 8.54, 25.02], [4.2, 13.41, 25.6], [4.92, 12.25, 25.81], [0.16, 10.39, 25.78], [4.38, 14.43, 26.53], [1.09, 8.74, 26.19], [1.86, 11.36, 26.17], [1.04, 12.39, 26.28], [0.37, 7.56, 26.53], [1.43, 13.55, 26.85], [4.77, 6.93, 53.65], [0.49, 8.39, 52.5], [3.12, 6.93, 52.43], [3.94, 8.39, 51.2], [1.4, 6.92, 51.27], [0.54, 8.39, 49.97], [3.09, 6.93, 49.92], [4.83, 6.93, 48.64], [2.24, 8.4, 48.64], [3.97, 8.39, 47.31], [1.38, 6.93, 47.31], [0.53, 8.39, 46.02], [3.11, 6.93, 46.02], [3.97, 8.4, 44.74], [1.38, 6.93, 44.74], [4.83, 6.93, 43.41], [2.25, 8.39, 43.41], [0.52, 8.39, 42.08], [3.11, 6.93, 42.08], [3.96, 8.39, 40.8], [1.38, 6.93, 40.8], [0.52, 8.39, 39.51], [3.11, 6.93, 39.51], [4.83, 6.93, 38.18], [2.25, 8.39, 38.18], [3.97, 8.39, 36.86], [1.38, 6.93, 36.86], [0.53, 8.39, 35.57], [3.11, 6.93, 35.57], [3.97, 8.4, 34.29], [1.38, 6.93, 34.29], [4.83, 6.93, 32.97], [2.26, 8.4, 32.96], [0.53, 8.39, 31.65], [3.11, 6.94, 31.64], [4.01, 8.38, 30.34], [1.37, 6.92, 30.37], [0.54, 8.38, 29.13], [3.12, 6.89, 29.12], [2.25, 8.31, 28.01], [4.77, 9.86, 53.65], [0.49, 11.32, 52.5], [3.12, 9.86, 52.43], [3.94, 11.32, 51.2], [1.4, 9.86, 51.27], [0.54, 11.32, 49.97], [3.09, 9.86, 49.92], [4.83, 9.86, 48.64], [2.24, 11.33, 48.64], [3.97, 11.32, 47.31], [1.38, 9.86, 47.31], [0.53, 11.33, 46.02], [3.11, 9.86, 46.02], [3.97, 11.33, 44.74], [1.38, 9.86, 44.74], [4.83, 9.86, 43.41], [2.25, 11.33, 43.41], [0.52, 11.32, 42.08], [3.11, 9.86, 42.08], [3.96, 11.32, 40.8], [1.38, 9.86, 40.8], [0.52, 11.33, 39.51], [3.11, 9.86, 39.51], [4.83, 9.86, 38.18], [2.25, 11.33, 38.18], [3.97, 11.32, 36.86], [1.38, 9.86, 36.86], [0.53, 11.33, 35.57], [3.11, 9.86, 35.57], [3.97, 11.33, 34.29], [1.38, 9.86, 34.29], [4.83, 9.86, 32.96], [2.26, 11.33, 32.94], [0.54, 11.34, 31.64], [3.14, 9.86, 31.61], [4.03, 11.32, 30.33], [1.38, 9.85, 30.38], [0.58, 11.32, 29.11], [3.14, 9.81, 29.04], [2.34, 11.31, 28.04], [4.77, 12.79, 53.65], [0.49, 14.25, 52.5], [3.12, 12.79, 52.43], [3.94, 14.25, 51.2], [1.4, 12.79, 51.27], [0.54, 14.26, 49.97], [3.09, 12.79, 49.92], [4.83, 12.79, 48.64], [2.24, 14.26, 48.64], [3.97, 14.26, 47.31], [1.38, 12.79, 47.31], [0.53, 14.26, 46.02], [3.11, 12.79, 46.02], [3.97, 14.26, 44.74], [1.38, 12.79, 44.74], [4.83, 12.79, 43.41], [2.25, 14.26, 43.41], [0.52, 14.26, 42.08], [3.11, 12.79, 42.08], [3.96, 14.26, 40.8], [1.38, 12.79, 40.8], [0.52, 14.26, 39.51], [3.11, 12.79, 39.51], [4.83, 12.79, 38.18], [2.25, 14.26, 38.18], [3.97, 14.26, 36.86], [1.38, 12.79, 36.86], [0.53, 14.26, 35.57], [3.11, 12.79, 35.57], [3.97, 14.26, 34.29], [1.38, 12.79, 34.29], [4.83, 12.79, 32.95], [2.25, 14.25, 32.95], [0.51, 14.26, 31.59], [3.13, 12.79, 31.61], [3.96, 14.29, 30.35], [1.39, 12.79, 30.33], [0.46, 14.43, 28.89], [3.14, 12.8, 29.11], [2.92, 14.33, 27.86], [4.77, 1.07, 53.65], [0.49, 2.53, 52.5], [3.12, 1.06, 52.43], [3.94, 2.53, 51.2], [1.4, 1.06, 51.27], [0.54, 2.53, 49.97], [3.09, 1.07, 49.92], [4.83, 1.07, 48.64], [2.24, 2.53, 48.64], [3.97, 2.53, 47.31], [1.38, 1.07, 47.31], [0.53, 2.53, 46.02], [3.11, 1.07, 46.02], [3.97, 2.53, 44.74], [1.38, 1.07, 44.74], [4.83, 1.07, 43.41], [2.25, 2.53, 43.41], [0.52, 2.53, 42.08], [3.11, 1.07, 42.08], [3.96, 2.53, 40.8], [1.38, 1.07, 40.8], [0.52, 2.53, 39.51], [3.11, 1.07, 39.51], [4.83, 1.07, 38.18], [2.25, 2.53, 38.18], [3.97, 2.53, 36.86], [1.38, 1.07, 36.86], [0.53, 2.53, 35.57], [3.11, 1.07, 35.57], [3.97, 2.53, 34.29], [1.38, 1.07, 34.29], [4.82, 1.06, 32.97], [2.24, 2.53, 32.98], [0.51, 2.52, 31.71], [3.1, 1.06, 31.66], [3.98, 2.54, 30.41], [1.35, 1.1, 30.38], [0.49, 2.56, 29.24], [3.06, 1.17, 29.13], [2.02, 2.63, 27.95], [4.77, 4.0, 53.65], [0.49, 5.46, 52.5], [3.12, 3.99, 52.43], [3.94, 5.46, 51.2], [1.4, 3.99, 51.27], [0.54, 5.46, 49.97], [3.09, 4.0, 49.92], [4.83, 4.0, 48.64], [2.24, 5.46, 48.64], [3.97, 5.46, 47.31], [1.38, 4.0, 47.31], [0.53, 5.46, 46.02], [3.11, 4.0, 46.02], [3.97, 5.46, 44.74], [1.38, 4.0, 44.74], [4.83, 4.0, 43.41], [2.25, 5.46, 43.41], [0.52, 5.46, 42.08], [3.11, 4.0, 42.08], [3.96, 5.46, 40.8], [1.38, 4.0, 40.8], [0.52, 5.46, 39.51], [3.11, 4.0, 39.51], [4.83, 4.0, 38.18], [2.25, 5.46, 38.18], [3.97, 5.46, 36.86], [1.38, 4.0, 36.86], [0.53, 5.46, 35.57], [3.11, 4.0, 35.57], [3.97, 5.46, 34.29], [1.38, 4.0, 34.29], [4.82, 4.0, 32.99], [2.25, 5.47, 32.97], [0.5, 5.47, 31.65], [3.11, 4.0, 31.69], [3.95, 5.44, 30.39], [1.35, 3.98, 30.43], [0.48, 5.37, 29.03], [3.09, 3.94, 29.2], [2.83, 5.34, 27.84]], "relaxed_positions_A": [[3.68, 0.76, 6.83], [2.97, 7.09, 7.4], [3.41, 2.06, 7.3], [4.26, 3.02, 7.52], [3.58, 5.86, 7.66], [1.71, 14.61, 7.92], [2.76, 4.11, 8.06], [2.06, 2.29, 7.73], [1.46, 1.24, 8.37], [4.42, 6.06, 8.75], [0.21, 5.12, 9.06], [5.06, 3.16, 9.19], [4.26, 7.16, 9.5], [0.8, 1.46, 9.52], [2.26, 4.6, 9.96], [1.23, 5.5, 9.93], [0.18, 0.37, 10.31], [1.19, 6.66, 10.64], [3.78, 2.99, 10.81], [2.86, 4.08, 11.19], [3.79, 1.84, 11.52], [4.81, 0.92, 11.54], [3.61, 5.17, 11.84], [1.8, 3.64, 12.1], [2.58, 6.84, 12.12], [2.73, 1.47, 12.33], [1.83, 2.45, 12.74], [4.41, 4.88, 12.9], [0.14, 5.86, 13.31], [5.16, 0.49, 13.53], [4.39, 3.69, 13.55], [1.03, 2.15, 13.81], [2.23, 6.41, 14.11], [1.22, 5.49, 14.12], [0.27, 3.25, 14.46], [1.22, 4.33, 14.82], [3.81, 0.67, 14.97], [2.86, 6.91, 15.33], [3.8, 1.83, 15.68], [4.82, 2.75, 15.68], [3.61, 5.82, 15.99], [1.8, 0.03, 16.25], [2.58, 4.15, 16.27], [2.73, 2.2, 16.49], [1.83, 1.21, 16.89], [4.41, 6.12, 17.05], [0.14, 5.13, 17.46], [5.16, 3.17, 17.68], [4.39, 7.3, 17.7], [1.03, 1.51, 17.96], [2.23, 4.58, 18.26], [1.22, 5.5, 18.27], [0.27, 0.42, 18.61], [1.22, 6.66, 18.97], [3.81, 2.99, 19.13], [2.86, 4.08, 19.48], [3.8, 1.83, 19.83], [4.82, 0.92, 19.84], [3.61, 5.17, 20.14], [1.8, 3.64, 20.4], [2.58, 6.84, 20.42], [2.73, 1.47, 20.64], [1.83, 2.45, 21.05], [4.41, 4.88, 21.2], [0.14, 5.86, 21.61], [5.16, 0.49, 21.83], [4.39, 3.69, 21.85], [1.03, 2.17, 22.11], [2.27, 6.36, 22.46], [1.21, 5.49, 22.44], [0.27, 3.25, 22.77], [1.2, 4.35, 23.16], [3.73, 0.77, 23.3], [2.77, 6.99, 23.67], [3.82, 1.9, 24.06], [4.85, 2.78, 24.02], [3.42, 6.05, 24.63], [1.58, 0.33, 24.35], [2.2, 4.3, 24.93], [2.87, 2.21, 25.03], [1.78, 1.32, 25.26], [4.06, 6.31, 25.81], [4.35, 5.2, 26.58], [-0.08, 3.1, 26.12], [4.23, 7.57, 26.43], [1.09, 1.49, 26.38], [1.35, 4.23, 26.76], [0.51, 5.25, 27.39], [0.02, 14.13, 27.48], [1.15, 6.54, 26.96], [3.68, 8.09, 6.83], [2.97, 14.42, 7.4], [3.41, 9.39, 7.3], [4.26, 10.34, 7.52], [3.58, 13.19, 7.66], [1.71, 7.28, 7.92], [2.76, 11.44, 8.06], [2.06, 9.62, 7.73], [1.46, 8.57, 8.37], [4.42, 13.38, 8.75], [0.21, 12.45, 9.06], [5.06, 10.49, 9.19], [4.26, 14.49, 9.5], [0.8, 8.79, 9.52], [2.26, 11.93, 9.96], [1.23, 12.83, 9.93], [0.18, 7.7, 10.31], [1.19, 13.98, 10.64], [3.78, 10.32, 10.81], [2.86, 11.41, 11.19], [3.79, 9.17, 11.52], [4.81, 8.25, 11.54], [3.61, 12.5, 11.84], [1.8, 10.96, 12.1], [2.58, 14.17, 12.12], [2.73, 8.8, 12.33], [1.83, 9.78, 12.74], [4.41, 12.2, 12.9], [0.14, 13.19, 13.31], [5.16, 7.82, 13.53], [4.39, 11.02, 13.55], [1.03, 9.48, 13.81], [2.23, 13.74, 14.11], [1.22, 12.82, 14.12], [0.27, 10.58, 14.46], [1.22, 11.66, 14.82], [3.81, 8.0, 14.97], [2.86, 14.24, 15.33], [3.8, 9.16, 15.68], [4.82, 10.08, 15.68], [3.61, 13.15, 15.99], [1.8, 7.36, 16.25], [2.58, 11.48, 16.27], [2.73, 9.52, 16.49], [1.83, 8.54, 16.89], [4.41, 13.44, 17.05], [0.14, 12.46, 17.46], [5.16, 10.5, 17.68], [4.39, 14.63, 17.7], [1.03, 8.84, 17.96], [2.23, 11.91, 18.26], [1.22, 12.83, 18.27], [0.27, 7.74, 18.61], [1.22, 13.98, 18.97], [3.81, 10.32, 19.13], [2.86, 11.41, 19.48], [3.8, 9.16, 19.83], [4.82, 8.24, 19.84], [3.61, 12.5, 20.14], [1.8, 10.96, 20.4], [2.58, 14.17, 20.42], [2.73, 8.8, 20.64], [1.83, 9.78, 21.05], [4.41, 12.2, 21.2], [0.14, 13.19, 21.61], [5.16, 7.82, 21.83], [4.39, 11.02, 21.85], [1.03, 9.48, 22.1], [2.21, 13.79, 22.4], [1.22, 12.84, 22.41], [0.29, 10.57, 22.75], [1.23, 11.67, 23.1], [3.78, 7.99, 23.26], [2.69, 14.44, 23.62], [3.86, 9.12, 23.99], [4.87, 10.04, 23.97], [3.3, 13.35, 24.44], [1.61, 7.56, 24.37], [2.69, 11.42, 24.39], [2.88, 9.46, 24.91], [1.82, 8.58, 25.2], [3.95, 13.3, 25.6], [4.63, 12.11, 25.81], [-0.02, 10.25, 25.97], [4.02, 14.25, 26.62], [1.19, 8.81, 26.41], [1.7, 11.42, 25.99], [0.79, 12.35, 26.14], [0.39, 7.72, 27.28], [1.07, 13.56, 26.68], [4.68, 6.8, 53.53], [0.4, 8.27, 52.39], [3.02, 6.8, 52.31], [3.85, 8.27, 51.08], [1.3, 6.8, 51.16], [0.44, 8.27, 49.85], [2.99, 6.81, 49.81], [4.74, 6.81, 48.53], [2.14, 8.27, 48.52], [3.87, 8.27, 47.19], [1.29, 6.8, 47.19], [0.43, 8.27, 45.9], [3.02, 6.81, 45.9], [3.87, 8.27, 44.62], [1.29, 6.81, 44.62], [4.73, 6.81, 43.29], [2.15, 8.27, 43.29], [0.43, 8.27, 41.97], [3.01, 6.81, 41.97], [3.87, 8.27, 40.68], [1.28, 6.81, 40.68], [0.43, 8.27, 39.39], [3.01, 6.81, 39.39], [4.73, 6.81, 38.07], [2.15, 8.27, 38.07], [3.87, 8.27, 36.74], [1.29, 6.8, 36.74], [0.43, 8.27, 35.46], [3.02, 6.81, 35.46], [3.87, 8.27, 34.17], [1.29, 6.81, 34.17], [4.74, 6.81, 32.84], [2.16, 8.27, 32.82], [0.44, 8.27, 31.43], [3.03, 6.82, 31.52], [3.9, 8.25, 30.19], [1.3, 6.77, 30.19], [0.42, 8.15, 28.75], [3.04, 6.75, 29.03], [2.69, 8.17, 27.71], [4.68, 9.74, 53.53], [0.4, 11.2, 52.39], [3.02, 9.73, 52.31], [3.85, 11.2, 51.08], [1.3, 9.73, 51.16], [0.44, 11.2, 49.85], [2.99, 9.74, 49.81], [4.74, 9.74, 48.53], [2.14, 11.2, 48.52], [3.87, 11.2, 47.19], [1.29, 9.74, 47.19], [0.43, 11.2, 45.9], [3.02, 9.74, 45.9], [3.87, 11.2, 44.62], [1.29, 9.74, 44.62], [4.73, 9.74, 43.29], [2.15, 11.2, 43.29], [0.43, 11.2, 41.97], [3.01, 9.74, 41.97], [3.87, 11.2, 40.68], [1.28, 9.74, 40.68], [0.43, 11.2, 39.39], [3.01, 9.74, 39.39], [4.73, 9.74, 38.07], [2.15, 11.2, 38.07], [3.87, 11.2, 36.74], [1.29, 9.74, 36.74], [0.43, 11.2, 35.46], [3.02, 9.74, 35.46], [3.87, 11.2, 34.17], [1.29, 9.74, 34.17], [4.74, 9.73, 32.82], [2.16, 11.2, 32.82], [0.43, 11.18, 31.47], [3.02, 9.73, 31.45], [3.91, 11.2, 30.17], [1.29, 9.73, 30.15], [0.45, 11.22, 28.94], [3.05, 9.72, 28.91], [2.2, 11.17, 27.86], [4.68, 12.67, 53.53], [0.4, 14.13, 52.39], [3.02, 12.67, 52.31], [3.85, 14.13, 51.08], [1.3, 12.66, 51.16], [0.44, 14.13, 49.85], [2.99, 12.67, 49.81], [4.74, 12.67, 48.53], [2.14, 14.13, 48.52], [3.87, 14.13, 47.19], [1.29, 12.67, 47.19], [0.43, 14.13, 45.9], [3.02, 12.67, 45.9], [3.87, 14.13, 44.62], [1.29, 12.67, 44.62], [4.73, 12.67, 43.29], [2.15, 14.13, 43.29], [0.43, 14.13, 41.97], [3.01, 12.67, 41.97], [3.87, 14.13, 40.68], [1.28, 12.67, 40.68], [0.43, 14.13, 39.39], [3.01, 12.67, 39.39], [4.73, 12.67, 38.07], [2.15, 14.13, 38.07], [3.87, 14.13, 36.74], [1.29, 12.67, 36.74], [0.43, 14.13, 35.46], [3.02, 12.67, 35.46], [3.87, 14.13, 34.17], [1.29, 12.67, 34.17], [4.73, 12.67, 32.83], [2.13, 14.13, 32.84], [0.39, 14.12, 31.48], [3.0, 12.66, 31.49], [3.82, 14.16, 30.24], [1.27, 12.65, 30.2], [0.29, 14.23, 28.85], [2.98, 12.69, 28.95], [2.42, 14.28, 27.85], [4.68, 0.94, 53.53], [0.4, 2.41, 52.39], [3.02, 0.94, 52.31], [3.85, 2.4, 51.08], [1.3, 0.94, 51.16], [0.44, 2.41, 49.85], [2.99, 0.94, 49.81], [4.74, 0.94, 48.53], [2.14, 2.41, 48.52], [3.87, 2.41, 47.19], [1.29, 0.94, 47.19], [0.43, 2.41, 45.9], [3.02, 0.94, 45.9], [3.87, 2.41, 44.62], [1.29, 0.94, 44.62], [4.73, 0.94, 43.29], [2.15, 2.41, 43.29], [0.43, 2.41, 41.97], [3.01, 0.94, 41.97], [3.87, 2.41, 40.68], [1.28, 0.94, 40.68], [0.43, 2.41, 39.39], [3.01, 0.94, 39.39], [4.73, 0.94, 38.07], [2.15, 2.41, 38.07], [3.87, 2.41, 36.74], [1.29, 0.94, 36.74], [0.43, 2.41, 35.46], [3.02, 0.94, 35.46], [3.87, 2.41, 34.17], [1.29, 0.94, 34.17], [4.72, 0.94, 32.86], [2.15, 2.41, 32.87], [0.42, 2.41, 31.59], [2.98, 0.94, 31.55], [3.87, 2.42, 30.29], [1.24, 1.0, 30.28], [0.39, 2.44, 29.11], [2.94, 1.06, 29.03], [1.93, 2.56, 27.84], [4.68, 3.87, 53.53], [0.4, 5.34, 52.39], [3.02, 3.87, 52.31], [3.85, 5.34, 51.08], [1.3, 3.87, 51.16], [0.44, 5.34, 49.85], [2.99, 3.87, 49.81], [4.74, 3.88, 48.53], [2.14, 5.34, 48.52], [3.87, 5.34, 47.19], [1.29, 3.87, 47.19], [0.43, 5.34, 45.9], [3.02, 3.88, 45.9], [3.87, 5.34, 44.62], [1.29, 3.88, 44.62], [4.73, 3.88, 43.29], [2.15, 5.34, 43.29], [0.43, 5.34, 41.97], [3.01, 3.87, 41.97], [3.87, 5.34, 40.68], [1.28, 3.87, 40.68], [0.43, 5.34, 39.39], [3.01, 3.88, 39.39], [4.73, 3.87, 38.07], [2.15, 5.34, 38.07], [3.87, 5.34, 36.74], [1.29, 3.87, 36.74], [0.43, 5.34, 35.46], [3.02, 3.88, 35.46], [3.87, 5.34, 34.17], [1.29, 3.88, 34.17], [4.73, 3.88, 32.87], [2.16, 5.35, 32.85], [0.44, 5.36, 31.52], [3.02, 3.88, 31.58], [3.89, 5.32, 30.27], [1.28, 3.86, 30.3], [0.44, 5.26, 28.93], [3.02, 3.82, 29.06], [2.74, 5.25, 27.77]], "largest_force_eV_per_A": 0.058}, "notes_on_the_results": {"warnings": ["LiB₃O₅'s bare levels, and so the dipole, are those of its partly filled plane, and may be far from a real surface's. So may the line-up, where the crystals hardly bond.", "Alone, the slab of MgMoN₂ has states deep in its gap, as a face that isn't fully reconstructed does. Its bare levels, the dipole and the work may therefore be far from a real surface's, and so may the line-up where the crystals hardly bond.", "The joined cell has next to no gap in r²SCAN, so the offsets depend on how the states there are filled.", "The joined cell has rearranged, moving an atom of O in LiB₃O₅ by 1.3 Å, and another search could end elsewhere.", "The crystals have begun to react or mix, and the values include that. These atoms have lost at least half of their shortest bonds to their own crystal, and are bonded to the other: 1 O of LiB₃O₅ (from B to Mg).", "Alone, the slab of MgMoN₂ has rearranged, moving an atom of Mg by 1.8 Å. Its bare levels are that slab's, and the work is measured against it."]}, "run_times": ["structure search with the learned potential PET-MAD and D3 (380 atoms): 1,936 s on 16 vCPUs (AMD EPYC).", "r²SCAN+rVV10 potentials and edges of a bulk crystal in our DFT code, 2 runs (8 to 36 atoms): 4 to 8 s each on 16 vCPUs (AMD EPYC).", "HSE06 band edges of a bulk crystal in our DFT code (36 atoms): 11 s on 60 vCPUs (AMD EPYC).", "HSE06 band edges of a bulk crystal in our DFT code (8 atoms): 5 s on 16 vCPUs (AMD EPYC).", "r²SCAN+rVV10 relaxation of a slab in our DFT code, 7 runs (180 to 380 atoms): 142 to 7,401 s each on 16 vCPUs (AMD EPYC, Intel Xeon).", "r²SCAN+rVV10 single point of a slab in our DFT code, 5 runs (180 to 380 atoms): 64 to 712 s each on 16 vCPUs (AMD EPYC)."]}